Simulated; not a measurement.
{"series": "Wet etching by HF₂⁻ with NH₄⁺, with 3 further water molecules: Si(SiH₃)–SiH₃, with H or OH on the centre", "what_changes": "the number of OH groups on the centre", "about": "These values are gathered from the members' own records, and the series may have further members that aren't given here. A pair of members is compared in the methods that have both. The methods disagree on it if two put it in opposite orders, each by more than any stated margin, and it's otherwise too close to tell if one is within that margin. Signs are counted likewise. A percentage is null where the mean size is within the margin. Agreement between methods doesn't show that they're right.", "quantities": [{"quantity": "the free-energy barrier at 25 °C, in kJ/mol, as the largest rise from the separate reactants, their complex or an intermediate", "methods_and_checks": ["Each cluster is a free molecule, whose name gives the bond that breaks after a dash, or as atoms 1 and 2 of its SMILES, and one step's rate isn't a film's etch rate. The functionals' values are def2-TZVPD single points by PySCF 2.15.1, in SMD water unless another continuum is named, on B3LYP-D4's structures, which a learned potential proposed, and with B3LYP-D4's vibrations. Any CCSD(T) is Psi4 1.11's DLPNO, with MP2's correction to the basis limit and ωB97M-V's solvation. The separate reactants are the cluster alone, and the etchant with its waters, each at 1 mol/L but for water, which is pure. Every method's barrier is along the path whose top is the lowest found by ωB97M-V, though it may start from a minimum beside that path, and every method's highest free energy is on that same path, which needn't be the lowest by the other methods. These calculations missed their check against measurements. ωB97M-V's barriers are 13 kJ/mol (17%) off on average for molecules in water, and order 49 of 53 clearly different pairs rightly, but its differences are about as far off as the measured ones are large. Against films' etch rates it's 27 kJ/mol (30%) off for Si, Ge and their compounds, and 44 (54%) too low for metals' oxides. It orders only 24 of 35 clear pairs of films rightly, and wrongly makes nitride faster than silica in dilute HF, and Ge slower than Si in H₂O₂.", "The etchant's parts start together, and the cost of bringing them together from a dilute bath is left out."], "members": [{"member": "SiH₂(SiH₃)–SiH₃", "note": "Associative. Its zero leaves out the coming together of HF₂⁻ and NH₄⁺ from a dilute bath, whose free energy is +11 kJ/mol by ωB97M-V at 1 mol/L, from three waters round each.", "ωB97M-V": 101.5, "PBE0-D3(BJ)": 104.9, "r²SCAN-D4": 106.5, "LC-ωPBE-D3(BJ)": 114.4, "CCSD(T)": 108.9, "ωB97M-V in C-PCM": 105.1}, {"member": "SiH(SiH₃)(OH)–SiH₃", "note": "Associative. Its zero leaves out the coming together of HF₂⁻ and NH₄⁺ from a dilute bath, whose free energy is +11 kJ/mol by ωB97M-V at 1 mol/L, from three waters round each.", "ωB97M-V": 76.1, "PBE0-D3(BJ)": 82.8, "r²SCAN-D4": 78.5, "LC-ωPBE-D3(BJ)": 97.2, "ωB97M-V in C-PCM": 77.7}, {"member": "Si(SiH₃)(OH)₂–SiH₃", "note": "Associative. Its zero leaves out the coming together of HF₂⁻ and NH₄⁺ from a dilute bath, whose free energy is +11 kJ/mol by ωB97M-V at 1 mol/L, from three waters round each.", "ωB97M-V": 53.9, "PBE0-D3(BJ)": 59.2, "r²SCAN-D4": 53.0, "LC-ωPBE-D3(BJ)": 74.6, "ωB97M-V in C-PCM": 53.1}], "agreement": {"margin": 4.0, "all methods": {"on_each_member's_sign": {"agree": 3, "disagree": 0}, "on_each_pair's_order": {"agree": 3, "disagree": 0}}, "PBE0-D3(BJ) against ωB97M-V": {"on_each_member's_sign": {"agree": 3, "disagree": 0}, "on_each_pair's_order": {"agree": 3, "disagree": 0}, "mean_difference": 5.13, "mean_absolute_difference_as_percent_of_the_mean_size": 6.7, "mean_absolute_difference_in_changes_between_members_as_percent_of_their_mean_size": 6.9}, "r²SCAN-D4 against ωB97M-V": {"on_each_member's_sign": {"agree": 3, "disagree": 0}, "on_each_pair's_order": {"agree": 3, "disagree": 0}, "mean_difference": 2.17, "mean_absolute_difference_as_percent_of_the_mean_size": 3.6, "mean_absolute_difference_in_changes_between_members_as_percent_of_their_mean_size": 12.4}, "LC-ωPBE-D3(BJ) against ωB97M-V": {"on_each_member's_sign": {"agree": 3, "disagree": 0}, "on_each_pair's_order": {"agree": 3, "disagree": 0}, "mean_difference": 18.2, "mean_absolute_difference_as_percent_of_the_mean_size": 23.6, "mean_absolute_difference_in_changes_between_members_as_percent_of_their_mean_size": 17.2}, "ωB97M-V in C-PCM against ωB97M-V": {"on_each_member's_sign": {"agree": 3, "disagree": 0}, "on_each_pair's_order": {"agree": 3, "disagree": 0}, "mean_difference": 1.47, "mean_absolute_difference_as_percent_of_the_mean_size": 2.6, "mean_absolute_difference_in_changes_between_members_as_percent_of_their_mean_size": 9.2}}}, {"quantity": "the path's highest free energy above the separate reactants at 25 °C, in kJ/mol", "methods_and_checks": ["Each cluster is a free molecule, whose name gives the bond that breaks after a dash, or as atoms 1 and 2 of its SMILES, and one step's rate isn't a film's etch rate. The functionals' values are def2-TZVPD single points by PySCF 2.15.1, in SMD water unless another continuum is named, on B3LYP-D4's structures, which a learned potential proposed, and with B3LYP-D4's vibrations. Any CCSD(T) is Psi4 1.11's DLPNO, with MP2's correction to the basis limit and ωB97M-V's solvation. The separate reactants are the cluster alone, and the etchant with its waters, each at 1 mol/L but for water, which is pure. Every method's barrier is along the path whose top is the lowest found by ωB97M-V, though it may start from a minimum beside that path, and every method's highest free energy is on that same path, which needn't be the lowest by the other methods. These calculations missed their check against measurements. ωB97M-V's barriers are 13 kJ/mol (17%) off on average for molecules in water, and order 49 of 53 clearly different pairs rightly, but its differences are about as far off as the measured ones are large. Against films' etch rates it's 27 kJ/mol (30%) off for Si, Ge and their compounds, and 44 (54%) too low for metals' oxides. It orders only 24 of 35 clear pairs of films rightly, and wrongly makes nitride faster than silica in dilute HF, and Ge slower than Si in H₂O₂.", "The etchant's parts start together, and the cost of bringing them together from a dilute bath is left out."], "members": [{"member": "SiH₂(SiH₃)–SiH₃", "ωB97M-V": 101.5, "PBE0-D3(BJ)": 104.9, "r²SCAN-D4": 106.5, "LC-ωPBE-D3(BJ)": 114.4, "CCSD(T)": 108.9, "ωB97M-V in C-PCM": 105.1}, {"member": "SiH(SiH₃)(OH)–SiH₃", "ωB97M-V": 76.1, "PBE0-D3(BJ)": 82.8, "r²SCAN-D4": 78.5, "LC-ωPBE-D3(BJ)": 97.2, "ωB97M-V in C-PCM": 77.7}, {"member": "Si(SiH₃)(OH)₂–SiH₃", "ωB97M-V": 53.9, "PBE0-D3(BJ)": 59.2, "r²SCAN-D4": 53.0, "LC-ωPBE-D3(BJ)": 74.6, "ωB97M-V in C-PCM": 53.1}], "agreement": {"margin": 4.0, "all methods": {"on_each_member's_sign": {"agree": 3, "disagree": 0}, "on_each_pair's_order": {"agree": 3, "disagree": 0}}, "PBE0-D3(BJ) against ωB97M-V": {"on_each_member's_sign": {"agree": 3, "disagree": 0}, "on_each_pair's_order": {"agree": 3, "disagree": 0}, "mean_difference": 5.13, "mean_absolute_difference_as_percent_of_the_mean_size": 6.7, "mean_absolute_difference_in_changes_between_members_as_percent_of_their_mean_size": 6.9}, "r²SCAN-D4 against ωB97M-V": {"on_each_member's_sign": {"agree": 3, "disagree": 0}, "on_each_pair's_order": {"agree": 3, "disagree": 0}, "mean_difference": 2.17, "mean_absolute_difference_as_percent_of_the_mean_size": 3.6, "mean_absolute_difference_in_changes_between_members_as_percent_of_their_mean_size": 12.4}, "LC-ωPBE-D3(BJ) against ωB97M-V": {"on_each_member's_sign": {"agree": 3, "disagree": 0}, "on_each_pair's_order": {"agree": 3, "disagree": 0}, "mean_difference": 18.2, "mean_absolute_difference_as_percent_of_the_mean_size": 23.6, "mean_absolute_difference_in_changes_between_members_as_percent_of_their_mean_size": 17.2}, "ωB97M-V in C-PCM against ωB97M-V": {"on_each_member's_sign": {"agree": 3, "disagree": 0}, "on_each_pair's_order": {"agree": 3, "disagree": 0}, "mean_difference": 1.47, "mean_absolute_difference_as_percent_of_the_mean_size": 2.6, "mean_absolute_difference_in_changes_between_members_as_percent_of_their_mean_size": 9.2}}}]}